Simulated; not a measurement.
{"material": "Fm-3m NaF(100) on Fm-3m PbS(100)", "family": "junctions of semiconductors and insulators", "design": {"substrate": "PbS", "film": "NaF", "fit": 1}, "method": "One abrupt interface between two stoichiometric slabs in vacuum, at 0 K, with the film strained to the substrate. Indices are on the axes of each space group's standard setting. Each crystal was relaxed beforehand in r²SCAN+rVV10 in VASP. The learned potential PET-MAD ranked its faces and endings, and with D3 chose the arrangement, and but for magnetic metals and some other magnets set the film's thinning and inner displacements and each slab's far face, which DFT holds as they are. r²SCAN+rVV10 in our DFT code (PAW, 480 eV, dipole correction) relaxed up to 6 Å on each side of the interface, and the same atoms of each slab alone, for up to three pairs of endings. The values are those of the pair with the highest work of separation less the cost of its two cuts, which is the potential's. Band edges are those of the unstrained bulk crystals in HSE06, plus any spin–orbit shift, lined up by the atoms' potentials in each slab's middle, and followed to the interface along any field there. The spin–orbit shifts of PbS are HSE06's own, on that build. They're how far the whole zone's edges move, against the mean potential, when the coupling is turned on.", "check_against_measurements": {"summary": "The valence offsets were compared with published measurements on 103 pairs, whatever face was measured, and the conduction offsets on 40, many of them derived from measured gaps. They were 0.91 and 0.93 eV off (root mean square). Half of the valence offsets were within 0.38 eV, but 19 missed by over 1 eV, and the worst by 3.9 eV. Sorted afterwards, those with a face that is said to be made neutral by a partly filled plane, or with a warning of a field, did no better than predicting no change, and those with a gap of over 6 eV were about 1.2 eV off. The work and the dipole are unchecked. About a fifth of the library was added after this comparison: most of its magnets, ordered alloys and semimetals, every crystal of over 24 atoms, and those with Pr, Nd or a noble gas.", "properties": {"valence offset": {"bar": "missed, with a mean error in a change of 0.92 eV, against a bar of 0.35 and 1.76 for predicting no change", "least_change_taken_as_resolved": "0.95 eV"}, "conduction offset": {"bar": "missed, with a mean error in a change of 0.70 eV, against a bar of 0.35 and 1.42 for predicting no change", "least_change_taken_as_resolved": "0.95 eV"}}}, "known_limit": "Our DFT code often warns that a k-mesh, which is shifted off Γ, lacks the crystal's symmetry. For 107 bulk crystals with that warning, the HSE06 gaps were within 0.1 eV of VASP's. Its effect on the slabs is untested.", "warnings": ["Nothing tests how far the two crystals would react in time, or whether this interface could be grown. Other faces, endings or oxygen contents can give very different values."], "caution": "Some of these results are doubtful; see the notes after them.", "substrate": {"formula": "PbS", "space_group": "Fm-3m", "lattice_lengths_A": [5.944, 5.944, 5.944], "face": "(100)", "cells_in_the_ending": 1, "outer_planes_before_relaxing": "PbS, PbS at 3.0 Å", "on_the_relaxed_bare_face": "each element's outermost atom lies at a depth of 0.0 Å for Pb and 0.0 Å for S", "hse06_gap_eV": 0.3, "r2scan_rvv10_gap_without_spin_orbit_coupling_eV": 0.59, "spin_orbit_coupling_included": true, "bare_ionisation_energy_eV": 4.41, "bare_electron_affinity_eV": 4.1}, "film": {"formula": "NaF", "space_group": "Fm-3m", "lattice_lengths_A": [4.546, 4.546, 4.546], "face": "(100)", "cells_in_the_ending": 1, "outer_planes_before_relaxing": "NaF, NaF at 2.3 Å", "on_the_relaxed_bare_face": "each element's outermost atom lies at a depth of 0.0 Å for F and 0.0 Å for Na", "note": "The lattice lengths are the unstrained crystal's, and the bare levels the strained film's.", "hse06_gap_eV": 8.84, "r2scan_rvv10_gap_without_spin_orbit_coupling_eV": 7.39, "spin_orbit_coupling_included": false, "bare_ionisation_energy_eV": 8.29, "bare_electron_affinity_eV": -0.55}, "fit": "9 cells of NaF(100) on 5 of PbS(100), with [01-1] along [01-3], in 88.3 Å² and 224 atoms; the film is strained by −2.5% and −2.5% in the plane and +1.1% along its normal", "values": {"valence_offset_eV": -4.38, "conduction_offset_eV": 4.15, "work_of_separation_J_per_m2": 0.3, "shortest_distance_across_A": 3.02, "interface_dipole_eV": -0.5, "alignment": "straddling (type I), with the lower conduction edge in PbS and the higher valence edge in PbS"}, "standard_errors": {}, "definitions": {"valence_offset_eV": "The film's valence edge less the substrate's.", "conduction_offset_eV": "The film's conduction edge less the substrate's.", "work_of_separation_J_per_m2": "The energy to part the interface into two relaxed slabs, with the film still strained.", "shortest_distance_across_A": "The shortest distance between an atom of the substrate and one of the film.", "interface_dipole_eV": "How far joining raises the film's levels against the substrate's, from where a common vacuum level puts them."}, "search": ["the learned potential PET-MAD, with D3's dispersion, relaxed 32 placings, and has a work of separation of 0.42 J/m² for this one", "PbS ends, before relaxing and in one cell of its face, in PbS, PbS at 3.0 Å", "NaF ends, before relaxing and in one cell of its face, in NaF, NaF at 2.3 Å"], "other_endings": [], "bonding": "shortest distance across 3.02 Å (F–Pb, the film's atom first); contacts within 1.17 times their covalent radii and 0.7 Å of both atoms' shortest: Na–S 4.5 per nm² at 3.10–3.11 Å, Na–Pb 10.2 per nm² at 3.26–3.60 Å", "structure": {"cell_A": [[4.203, 8.407, 0.0], [-8.407, 4.203, 0.0], [0.0, 0.0, 53.76]], "symbols": "Pb S Pb S Pb S Pb S Pb S Pb S Pb S Pb S Pb S Pb S Pb S Pb S Pb S Pb S Pb S Pb S Pb S Pb S Pb S Pb S Pb S Pb S Pb S Pb S Pb S Pb S Pb S Pb S Pb S Pb S Pb S Pb S Pb S Pb S Pb S Pb S Pb S Pb S Pb S Pb S Na F Na F Na F Na F Na F Na F Na F Na F Na F Na F Na F Na F Na F Na F Na F Na F Na F Na F Na F Na F Na F Na F Na F Na F Na F Na F Na F Na F Na F Na F Na F Na F Na F Na F Na F Na F Na F Na F Na F Na F Na F Na F Na F Na F Na F Na F Na F Na F Na F Na F Na F Na F Na F Na F Na F Na F Na F Na F Na F Na F Na F Na F Na F Na F Na F Na F Na F Na F Na F Na F Na F Na F", "substrate_atoms": 80, "positions_from_the_learned_potential_A": [[-2.1, 6.31, 6.89], [-4.2, 4.21, 6.94], [-4.2, 4.2, 9.72], [-2.1, 6.3, 9.67], [-2.1, 6.3, 12.82], [-4.2, 4.2, 12.82], [-4.2, 4.2, 15.8], [-2.1, 6.3, 15.8], [-2.1, 6.3, 18.77], [-4.2, 4.2, 18.77], [-4.2, 4.2, 21.74], [-2.1, 6.3, 21.74], [-2.12, 6.31, 24.83], [-4.2, 4.21, 24.85], [-4.28, 4.28, 27.71], [-2.13, 6.28, 27.62], [-2.1, 10.51, 6.89], [-4.2, 8.41, 6.94], [-4.2, 8.4, 9.72], [-2.1, 10.51, 9.67], [-2.1, 10.51, 12.82], [-4.2, 8.41, 12.82], [-4.2, 8.41, 15.8], [-2.1, 10.51, 15.8], [-2.1, 10.51, 18.77], [-4.2, 8.41, 18.77], [-4.2, 8.41, 21.74], [-2.1, 10.51, 21.74], [-2.1, 10.51, 24.86], [-4.2, 8.39, 24.86], [-4.13, 8.32, 27.71], [-2.1, 10.51, 27.64], [-6.3, 6.31, 6.89], [-8.4, 4.21, 6.94], [-4.2, 12.61, 9.72], [-6.3, 6.3, 9.67], [-6.3, 6.3, 12.82], [0.0, 0.0, 12.82], [0.0, 0.0, 15.8], [-6.3, 6.3, 15.8], [-6.3, 6.3, 18.77], [0.0, 0.0, 18.77], [0.0, 0.0, 21.74], [-6.3, 6.3, 21.74], [-6.29, 6.29, 24.83], [-4.21, 12.6, 24.86], [4.12, 8.32, 27.71], [-6.27, 6.32, 27.62], [2.11, 6.31, 6.89], [0.01, 4.21, 6.94], [0.0, 4.2, 9.72], [2.11, 6.3, 9.67], [2.1, 6.3, 12.82], [0.0, 4.2, 12.82], [0.0, 4.2, 15.8], [2.1, 6.3, 15.8], [2.1, 6.3, 18.77], [0.0, 4.2, 18.77], [0.0, 4.2, 21.74], [2.1, 6.3, 21.74], [2.11, 6.32, 24.83], [0.0, 4.2, 24.91], [-0.01, 4.19, 27.63], [2.08, 6.33, 27.62], [-2.1, 2.1, 6.89], [0.01, 8.41, 6.94], [0.0, 8.4, 9.72], [-2.1, 2.1, 9.67], [-2.1, 2.1, 12.82], [0.0, 8.41, 12.82], [0.0, 8.41, 15.8], [-2.1, 2.1, 15.8], [-2.1, 2.1, 18.77], [0.0, 8.41, 18.77], [0.0, 8.41, 21.74], [-2.1, 2.1, 21.74], [-2.11, 2.08, 24.83], [0.01, 8.41, 24.86], [0.08, 8.47, 27.7], [-2.08, 2.07, 27.62], [-3.48, 7.69, 46.83], [-5.58, 6.99, 46.87], [-1.37, 8.39, 44.53], [-3.47, 7.69, 44.53], [-3.48, 7.69, 42.22], [-4.18, 9.79, 42.22], [-5.58, 6.99, 39.92], [-3.48, 7.69, 39.92], [-3.48, 7.69, 37.62], [-2.78, 5.59, 37.62], [-5.58, 6.98, 35.33], [-3.48, 7.69, 35.29], [-3.5, 7.7, 33.01], [-5.58, 6.96, 32.94], [-5.64, 6.94, 30.62], [-3.54, 7.74, 30.49], [-2.08, 10.49, 46.83], [-4.18, 9.79, 46.87], [-4.17, 2.79, 44.53], [-2.07, 10.5, 44.53], [-2.08, 10.49, 42.22], [-6.98, 4.19, 42.22], [-4.18, 9.79, 39.92], [-2.08, 10.49, 39.92], [-2.08, 10.49, 37.62], [-1.38, 8.39, 37.62], [-4.18, 9.79, 35.34], [-2.08, 10.49, 35.33], [-2.08, 10.49, 33.09], [-4.19, 9.8, 33.0], [-4.19, 9.85, 30.74], [-2.08, 10.49, 30.86], [-4.88, 4.88, 46.83], [-6.98, 4.18, 46.87], [-2.77, 5.59, 44.53], [-4.87, 4.89, 44.53], [-4.88, 4.89, 42.22], [-5.58, 6.99, 42.22], [-6.98, 4.19, 39.92], [-4.88, 4.89, 39.92], [-4.88, 4.89, 37.62], [-4.18, 2.78, 37.62], [-6.98, 4.19, 35.34], [-4.87, 4.88, 35.29], [-4.86, 4.88, 33.01], [-6.97, 4.2, 33.0], [-6.93, 4.2, 30.74], [-4.82, 4.84, 30.46], [-0.68, 6.29, 46.83], [-2.78, 5.59, 46.87], [1.43, 6.99, 44.53], [-0.67, 6.29, 44.53], [-0.68, 6.29, 42.22], [-1.38, 8.39, 42.22], [-2.78, 5.59, 39.92], [-0.68, 6.29, 39.92], [-0.68, 6.29, 37.62], [0.02, 4.19, 37.62], [-2.78, 5.59, 35.33], [-0.67, 6.29, 35.31], [-0.66, 6.3, 33.03], [-2.78, 5.61, 32.94], [-2.73, 5.64, 30.63], [-0.63, 6.3, 30.72], [0.73, 9.09, 46.83], [-1.38, 8.39, 46.87], [-1.37, 1.39, 44.53], [0.73, 9.09, 44.53], [0.73, 9.09, 42.22], [-4.18, 2.78, 42.22], [-1.38, 8.39, 39.92], [0.73, 9.09, 39.92], [0.73, 9.09, 37.62], [1.43, 6.99, 37.62], [-1.38, 8.38, 35.34], [0.72, 9.08, 35.29], [0.71, 9.07, 33.0], [-1.39, 8.38, 33.0], [-1.44, 8.38, 30.74], [0.67, 9.03, 30.48], [-2.08, 3.48, 46.83], [-4.18, 2.78, 46.87], [0.03, 4.19, 44.53], [-2.07, 3.49, 44.53], [-2.08, 3.49, 42.22], [-2.78, 5.59, 42.22], [-4.18, 2.78, 39.92], [-2.08, 3.49, 39.92], [-2.08, 3.49, 37.62], [-1.38, 1.38, 37.62], [-4.18, 2.78, 35.34], [-2.08, 3.49, 35.31], [-2.08, 3.5, 33.03], [-4.17, 2.77, 33.0], [-4.17, 2.73, 30.74], [-2.09, 3.53, 30.72], [2.13, 4.88, 46.83], [0.03, 4.18, 46.87], [-4.17, 9.79, 44.53], [2.13, 4.89, 44.53], [2.13, 4.89, 42.22], [1.43, 6.99, 42.22], [0.02, 4.19, 39.92], [2.13, 4.89, 39.92], [2.13, 4.89, 37.62], [-5.58, 6.99, 37.62], [0.02, 4.18, 35.35], [2.13, 4.88, 35.3], [2.13, 4.87, 33.02], [0.03, 4.19, 33.07], [0.03, 4.19, 30.88], [2.14, 4.85, 30.72], [3.53, 7.69, 46.83], [1.43, 6.99, 46.87], [-6.98, 4.19, 44.53], [3.53, 7.69, 44.53], [3.53, 7.69, 42.22], [-1.38, 1.38, 42.22], [1.43, 6.99, 39.92], [3.53, 7.69, 39.92], [3.53, 7.69, 37.62], [-4.18, 9.79, 37.62], [1.43, 6.98, 35.32], [3.53, 7.69, 35.29], [3.54, 7.71, 33.01], [1.45, 6.99, 32.94], [1.47, 6.94, 30.62], [3.58, 7.75, 30.47], [0.73, 2.08, 46.83], [-1.38, 1.38, 46.87], [-5.57, 6.99, 44.53], [0.73, 2.09, 44.53], [0.73, 2.08, 42.22], [0.02, 4.19, 42.22], [-1.38, 1.38, 39.92], [0.73, 2.08, 39.92], [0.73, 2.08, 37.62], [-6.98, 4.19, 37.62], [-1.38, 1.38, 35.32], [0.72, 2.08, 35.31], [0.71, 2.08, 33.03], [-1.4, 1.38, 32.94], [-1.43, 1.44, 30.62], [0.68, 2.07, 30.73]], "relaxed_positions_A": [[-2.1, 6.31, 6.89], [-4.2, 4.21, 6.94], [-4.2, 4.2, 9.72], [-2.1, 6.3, 9.67], [-2.1, 6.3, 12.82], [-4.2, 4.2, 12.82], [-4.2, 4.2, 15.8], [-2.1, 6.3, 15.8], [-2.1, 6.3, 18.77], [-4.2, 4.2, 18.77], [-4.2, 4.2, 21.74], [-2.1, 6.3, 21.74], [-2.11, 6.31, 24.81], [-4.21, 4.21, 24.81], [-4.27, 4.26, 27.65], [-2.13, 6.28, 27.62], [-2.1, 10.51, 6.89], [-4.2, 8.41, 6.94], [-4.2, 8.4, 9.72], [-2.1, 10.51, 9.67], [-2.1, 10.51, 12.82], [-4.2, 8.41, 12.82], [-4.2, 8.41, 15.8], [-2.1, 10.51, 15.8], [-2.1, 10.51, 18.77], [-4.2, 8.41, 18.77], [-4.2, 8.41, 21.74], [-2.1, 10.51, 21.74], [-2.1, 10.51, 24.83], [-4.2, 8.39, 24.81], [-4.14, 8.33, 27.65], [-2.1, 10.51, 27.62], [-6.3, 6.31, 6.89], [-8.4, 4.21, 6.94], [-4.2, 12.61, 9.72], [-6.3, 6.3, 9.67], [-6.3, 6.3, 12.82], [0.0, 0.0, 12.82], [0.0, 0.0, 15.8], [-6.3, 6.3, 15.8], [-6.3, 6.3, 18.77], [0.0, 0.0, 18.77], [0.0, 0.0, 21.74], [-6.3, 6.3, 21.74], [-6.3, 6.29, 24.81], [-4.21, 12.6, 24.81], [4.14, 8.33, 27.65], [-6.27, 6.32, 27.62], [2.11, 6.31, 6.89], [0.01, 4.21, 6.94], [0.0, 4.2, 9.72], [2.11, 6.3, 9.67], [2.1, 6.3, 12.82], [0.0, 4.2, 12.82], [0.0, 4.2, 15.8], [2.1, 6.3, 15.8], [2.1, 6.3, 18.77], [0.0, 4.2, 18.77], [0.0, 4.2, 21.74], [2.1, 6.3, 21.74], [2.11, 6.31, 24.81], [0.0, 4.2, 24.86], [-0.01, 4.19, 27.6], [2.08, 6.33, 27.62], [-2.1, 2.1, 6.89], [0.01, 8.41, 6.94], [0.0, 8.4, 9.72], [-2.1, 2.1, 9.67], [-2.1, 2.1, 12.82], [0.0, 8.41, 12.82], [0.0, 8.41, 15.8], [-2.1, 2.1, 15.8], [-2.1, 2.1, 18.77], [0.0, 8.41, 18.77], [0.0, 8.41, 21.74], [-2.1, 2.1, 21.74], [-2.11, 2.09, 24.81], [0.02, 8.41, 24.81], [0.07, 8.46, 27.65], [-2.08, 2.07, 27.62], [-3.48, 7.69, 46.84], [-5.58, 6.99, 46.88], [-1.37, 8.39, 44.55], [-3.47, 7.69, 44.54], [-3.48, 7.69, 42.23], [-4.18, 9.79, 42.23], [-5.58, 6.99, 39.93], [-3.48, 7.69, 39.93], [-3.48, 7.69, 37.64], [-2.78, 5.59, 37.64], [-5.58, 6.98, 35.31], [-3.48, 7.69, 35.32], [-3.5, 7.7, 32.98], [-5.58, 6.97, 32.98], [-5.63, 6.95, 30.6], [-3.53, 7.73, 30.57], [-2.08, 10.49, 46.84], [-4.18, 9.79, 46.88], [-4.17, 2.79, 44.55], [-2.07, 10.5, 44.54], [-2.08, 10.49, 42.23], [-6.98, 4.19, 42.23], [-4.18, 9.79, 39.93], [-2.08, 10.49, 39.93], [-2.08, 10.49, 37.64], [-1.38, 8.39, 37.64], [-4.18, 9.79, 35.33], [-2.08, 10.49, 35.35], [-2.08, 10.49, 33.08], [-4.19, 9.8, 33.02], [-4.18, 9.84, 30.73], [-2.08, 10.49, 30.87], [-4.88, 4.89, 46.84], [-6.98, 4.19, 46.88], [-2.77, 5.59, 44.55], [-4.87, 4.89, 44.54], [-4.88, 4.89, 42.23], [-5.58, 6.99, 42.23], [-6.98, 4.19, 39.93], [-4.88, 4.89, 39.93], [-4.88, 4.89, 37.64], [-4.18, 2.79, 37.64], [-6.98, 4.19, 35.33], [-4.87, 4.88, 35.32], [-4.86, 4.88, 32.99], [-6.97, 4.19, 33.02], [-6.94, 4.19, 30.73], [-4.83, 4.85, 30.56], [-0.68, 6.29, 46.84], [-2.78, 5.59, 46.88], [1.43, 6.99, 44.55], [-0.67, 6.29, 44.54], [-0.68, 6.29, 42.23], [-1.38, 8.39, 42.23], [-2.78, 5.59, 39.93], [-0.68, 6.29, 39.93], [-0.68, 6.29, 37.64], [0.02, 4.19, 37.64], [-2.78, 5.59, 35.32], [-0.67, 6.29, 35.33], [-0.66, 6.3, 33.03], [-2.78, 5.61, 32.98], [-2.73, 5.63, 30.6], [-0.63, 6.3, 30.75], [0.72, 9.09, 46.84], [-1.38, 8.39, 46.88], [-1.37, 1.39, 44.55], [0.73, 9.09, 44.54], [0.72, 9.09, 42.23], [-4.18, 2.79, 42.23], [-1.38, 8.39, 39.93], [0.72, 9.09, 39.93], [0.72, 9.09, 37.64], [1.43, 6.99, 37.64], [-1.38, 8.39, 35.33], [0.72, 9.08, 35.32], [0.72, 9.07, 32.98], [-1.39, 8.38, 33.02], [-1.43, 8.38, 30.73], [0.69, 9.04, 30.56], [-2.08, 3.48, 46.84], [-4.18, 2.78, 46.88], [0.03, 4.19, 44.55], [-2.07, 3.49, 44.54], [-2.08, 3.49, 42.23], [-2.78, 5.59, 42.23], [-4.18, 2.79, 39.93], [-2.08, 3.49, 39.93], [-2.08, 3.49, 37.64], [-1.38, 1.38, 37.64], [-4.18, 2.78, 35.33], [-2.08, 3.49, 35.33], [-2.08, 3.5, 33.02], [-4.17, 2.77, 33.02], [-4.17, 2.74, 30.73], [-2.09, 3.53, 30.75], [2.13, 4.89, 46.84], [0.02, 4.19, 46.88], [-4.17, 9.79, 44.55], [2.13, 4.89, 44.54], [2.13, 4.89, 42.23], [1.43, 6.99, 42.23], [0.02, 4.19, 39.93], [2.13, 4.89, 39.93], [2.13, 4.89, 37.64], [-5.58, 6.99, 37.64], [0.02, 4.19, 35.35], [2.13, 4.88, 35.33], [2.13, 4.87, 33.02], [0.02, 4.19, 33.09], [0.03, 4.19, 30.86], [2.14, 4.85, 30.75], [3.53, 7.69, 46.84], [1.43, 6.99, 46.88], [-6.98, 4.19, 44.55], [3.53, 7.69, 44.54], [3.53, 7.69, 42.23], [-1.38, 1.38, 42.23], [1.43, 6.99, 39.93], [3.53, 7.69, 39.93], [3.53, 7.69, 37.64], [-4.18, 9.79, 37.64], [1.43, 6.99, 35.31], [3.53, 7.69, 35.32], [3.53, 7.71, 32.98], [1.45, 6.99, 32.98], [1.47, 6.94, 30.59], [3.56, 7.74, 30.56], [0.72, 2.08, 46.84], [-1.38, 1.38, 46.88], [-5.57, 6.99, 44.55], [0.73, 2.09, 44.54], [0.72, 2.08, 42.23], [0.02, 4.19, 42.23], [-1.38, 1.38, 39.93], [0.72, 2.08, 39.93], [0.72, 2.08, 37.64], [-6.98, 4.19, 37.64], [-1.38, 1.38, 35.31], [0.72, 2.08, 35.33], [0.71, 2.08, 33.03], [-1.4, 1.38, 32.98], [-1.42, 1.44, 30.6], [0.68, 2.07, 30.75]], "largest_force_eV_per_A": 0.077}, "notes_on_the_results": {"warnings": ["Spin–orbit coupling may close or invert PbS's gap, so its edges may be out by a few tenths of an eV.", "The comparison with measurements had no search of the whole zone, and took every spin–orbit shift from r²SCAN, so it doesn't test how the edges of PbS are found here."]}, "run_times": ["structure search with the learned potential PET-MAD and D3 (224 atoms): 237 s on 16 vCPUs (AMD EPYC).", "r²SCAN+rVV10 potentials and edges of a bulk crystal in our DFT code, 2 runs (2 atoms): 4 to 5 s each on 16 vCPUs (AMD EPYC).", "HSE06 band edges of a bulk crystal in our DFT code, 2 runs (2 atoms): 6 to 8 s each on 16 vCPUs (AMD EPYC).", "r²SCAN+rVV10 relaxation of a slab in our DFT code, 3 runs (80 to 224 atoms): 26 to 602 s each on 16 vCPUs (AMD EPYC).", "r²SCAN+rVV10 single point of a slab in our DFT code, 3 runs (80 to 224 atoms): 14 to 173 s each on 16 vCPUs (AMD EPYC, Intel Xeon).", "HSE06 band edges of PbS, at listed points and over the zone, in our DFT code (2 atoms): 9 s on 16 vCPUs (AMD EPYC).", "HSE06 band edges of PbS over the zone, without and with spin–orbit coupling, each started from r²SCAN, in our DFT code (2 atoms): 54 s on 16 vCPUs (Intel Xeon).", "HSE06 band edges of NaF, at listed points and over the zone, in our DFT code (2 atoms): 7 s on 16 vCPUs (AMD EPYC)."]}